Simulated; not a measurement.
{"series": "Wet etching by F⁻, with 3 further water molecules: Si–OSi(OH)₃, with OH or F on the centre", "what_changes": "the number of F groups on the centre", "about": "These values are gathered from the members' own records, and the series may have further members that aren't given here. A pair of members is compared in the methods that have both. The methods disagree on it if two put it in opposite orders, each by more than any stated margin, and it's otherwise too close to tell if one is within that margin. Signs are counted likewise. A percentage is null where the mean size is within the margin. Agreement between methods doesn't show that they're right.", "quantities": [{"quantity": "the free-energy barrier at 25 °C, in kJ/mol, as the largest rise from the separate reactants, their complex or an intermediate", "methods_and_checks": ["Each cluster is a free molecule, whose name gives the bond that breaks after a dash, or as atoms 1 and 2 of its SMILES, and one step's rate isn't a film's etch rate. The functionals' values are def2-TZVPD single points by PySCF 2.15.1, in SMD water unless another continuum is named, on B3LYP-D4's structures, which a learned potential proposed, and with B3LYP-D4's vibrations. Any CCSD(T) is Psi4 1.11's DLPNO, with MP2's correction to the basis limit and ωB97M-V's solvation. The separate reactants are the cluster alone, and the etchant with its waters, each at 1 mol/L but for water, which is pure. Every method's barrier is along the path whose top is the lowest found by ωB97M-V, though it may start from a minimum beside that path, and every method's highest free energy is on that same path, which needn't be the lowest by the other methods. These calculations missed their check against measurements. ωB97M-V's barriers are 13 kJ/mol (17%) off on average for molecules in water, and order 49 of 53 clearly different pairs rightly, but its differences are about as far off as the measured ones are large. Against films' etch rates it's 27 kJ/mol (30%) off for Si, Ge and their compounds, and 44 (54%) too low for metals' oxides. It orders only 24 of 35 clear pairs of films rightly, and wrongly makes nitride faster than silica in dilute HF, and Ge slower than Si in H₂O₂."], "members": [{"member": "Si(OH)₃–OSi(OH)₃", "note": "Associative.", "ωB97M-V": 54.3, "PBE0-D3(BJ)": 62.9, "r²SCAN-D4": 57.6, "LC-ωPBE-D3(BJ)": 63.0, "CCSD(T)": 52.8, "ωB97M-V in C-PCM": 54.6}, {"member": "Si(OH)₂F–OSi(OH)₃", "note": "Associative.", "ωB97M-V": 65.4, "PBE0-D3(BJ)": 67.9, "r²SCAN-D4": 61.0, "LC-ωPBE-D3(BJ)": 67.1, "CCSD(T)": 65.5, "ωB97M-V in C-PCM": 60.6}, {"member": "Si(OH)F₂–OSi(OH)₃", "note": "Associative.", "ωB97M-V": 71.3, "PBE0-D3(BJ)": 70.6, "r²SCAN-D4": 59.8, "LC-ωPBE-D3(BJ)": 66.6, "ωB97M-V in C-PCM": 77.4}, {"member": "SiF₃–OSi(OH)₃", "note": "Associative.", "ωB97M-V": 42.2, "PBE0-D3(BJ)": 42.9, "r²SCAN-D4": 31.6, "LC-ωPBE-D3(BJ)": 37.9, "CCSD(T)": 57.0, "ωB97M-V in C-PCM": 49.3}], "agreement": {"margin": 4.0, "all methods": {"on_each_member's_sign": {"agree": 4, "disagree": 0}, "on_each_pair's_order": {"agree": 2, "disagree": 1, "too_close_to_tell": 3}}, "PBE0-D3(BJ) against ωB97M-V": {"on_each_member's_sign": {"agree": 4, "disagree": 0}, "on_each_pair's_order": {"agree": 5, "disagree": 0, "too_close_to_tell": 1}, "mean_difference": 2.77, "mean_absolute_difference_as_percent_of_the_mean_size": 5.4, "mean_absolute_difference_in_changes_between_members_as_percent_of_their_mean_size": 30.2}, "r²SCAN-D4 against ωB97M-V": {"on_each_member's_sign": {"agree": 4, "disagree": 0}, "on_each_pair's_order": {"agree": 3, "disagree": 0, "too_close_to_tell": 3}, "mean_difference": -5.8, "mean_absolute_difference_as_percent_of_the_mean_size": 12.8, "mean_absolute_difference_in_changes_between_members_as_percent_of_their_mean_size": 51.4}, "LC-ωPBE-D3(BJ) against ωB97M-V": {"on_each_member's_sign": {"agree": 4, "disagree": 0}, "on_each_pair's_order": {"agree": 4, "disagree": 0, "too_close_to_tell": 2}, "mean_difference": 0.35, "mean_absolute_difference_as_percent_of_the_mean_size": 8.3, "mean_absolute_difference_in_changes_between_members_as_percent_of_their_mean_size": 47.0}, "ωB97M-V in C-PCM against ωB97M-V": {"on_each_member's_sign": {"agree": 4, "disagree": 0}, "on_each_pair's_order": {"agree": 6, "disagree": 0}, "mean_difference": 2.18, "mean_absolute_difference_as_percent_of_the_mean_size": 7.8, "mean_absolute_difference_in_changes_between_members_as_percent_of_their_mean_size": 42.2}, "CCSD(T) against ωB97M-V": {"on_each_member's_sign": {"agree": 3, "disagree": 0}, "on_each_pair's_order": {"agree": 2, "disagree": 1}, "mean_difference": 4.47, "mean_absolute_difference_as_percent_of_the_mean_size": 10.1, "mean_absolute_difference_in_changes_between_members_as_percent_of_their_mean_size": 70.3}}}, {"quantity": "the path's highest free energy above the separate reactants at 25 °C, in kJ/mol", "methods_and_checks": ["Each cluster is a free molecule, whose name gives the bond that breaks after a dash, or as atoms 1 and 2 of its SMILES, and one step's rate isn't a film's etch rate. The functionals' values are def2-TZVPD single points by PySCF 2.15.1, in SMD water unless another continuum is named, on B3LYP-D4's structures, which a learned potential proposed, and with B3LYP-D4's vibrations. Any CCSD(T) is Psi4 1.11's DLPNO, with MP2's correction to the basis limit and ωB97M-V's solvation. The separate reactants are the cluster alone, and the etchant with its waters, each at 1 mol/L but for water, which is pure. Every method's barrier is along the path whose top is the lowest found by ωB97M-V, though it may start from a minimum beside that path, and every method's highest free energy is on that same path, which needn't be the lowest by the other methods. These calculations missed their check against measurements. ωB97M-V's barriers are 13 kJ/mol (17%) off on average for molecules in water, and order 49 of 53 clearly different pairs rightly, but its differences are about as far off as the measured ones are large. Against films' etch rates it's 27 kJ/mol (30%) off for Si, Ge and their compounds, and 44 (54%) too low for metals' oxides. It orders only 24 of 35 clear pairs of films rightly, and wrongly makes nitride faster than silica in dilute HF, and Ge slower than Si in H₂O₂."], "members": [{"member": "Si(OH)₃–OSi(OH)₃", "ωB97M-V": 49.9, "PBE0-D3(BJ)": 49.4, "r²SCAN-D4": 39.9, "LC-ωPBE-D3(BJ)": 61.9, "CCSD(T)": 52.6, "ωB97M-V in C-PCM": 40.8}, {"member": "Si(OH)₂F–OSi(OH)₃", "ωB97M-V": 52.2, "PBE0-D3(BJ)": 51.1, "r²SCAN-D4": 40.2, "LC-ωPBE-D3(BJ)": 62.9, "CCSD(T)": 56.1, "ωB97M-V in C-PCM": 43.7}, {"member": "Si(OH)F₂–OSi(OH)₃", "ωB97M-V": 42.2, "PBE0-D3(BJ)": 45.3, "r²SCAN-D4": 26.8, "LC-ωPBE-D3(BJ)": 45.8, "ωB97M-V in C-PCM": 43.8}, {"member": "SiF₃–OSi(OH)₃", "ωB97M-V": 9.0, "PBE0-D3(BJ)": 4.9, "r²SCAN-D4": -1.7, "LC-ωPBE-D3(BJ)": 11.7, "CCSD(T)": 20.3, "ωB97M-V in C-PCM": 6.2}], "agreement": {"margin": 4.0, "all methods": {"on_each_member's_sign": {"agree": 3, "disagree": 0, "too_close_to_tell": 1}, "on_each_pair's_order": {"agree": 3, "disagree": 0, "too_close_to_tell": 3}}, "PBE0-D3(BJ) against ωB97M-V": {"on_each_member's_sign": {"agree": 4, "disagree": 0}, "on_each_pair's_order": {"agree": 5, "disagree": 0, "too_close_to_tell": 1}, "mean_difference": -0.65, "mean_absolute_difference_as_percent_of_the_mean_size": 5.7, "mean_absolute_difference_in_changes_between_members_as_percent_of_their_mean_size": 16.2}, "r²SCAN-D4 against ωB97M-V": {"on_each_member's_sign": {"agree": 3, "disagree": 0, "too_close_to_tell": 1}, "on_each_pair's_order": {"agree": 5, "disagree": 0, "too_close_to_tell": 1}, "mean_difference": -12.0, "mean_absolute_difference_as_percent_of_the_mean_size": 31.4, "mean_absolute_difference_in_changes_between_members_as_percent_of_their_mean_size": 12.7}, "LC-ωPBE-D3(BJ) against ωB97M-V": {"on_each_member's_sign": {"agree": 4, "disagree": 0}, "on_each_pair's_order": {"agree": 5, "disagree": 0, "too_close_to_tell": 1}, "mean_difference": 7.25, "mean_absolute_difference_as_percent_of_the_mean_size": 18.9, "mean_absolute_difference_in_changes_between_members_as_percent_of_their_mean_size": 25.5}, "ωB97M-V in C-PCM against ωB97M-V": {"on_each_member's_sign": {"agree": 4, "disagree": 0}, "on_each_pair's_order": {"agree": 3, "disagree": 0, "too_close_to_tell": 3}, "mean_difference": -4.7, "mean_absolute_difference_as_percent_of_the_mean_size": 14.4, "mean_absolute_difference_in_changes_between_members_as_percent_of_their_mean_size": 27.5}, "CCSD(T) against ωB97M-V": {"on_each_member's_sign": {"agree": 3, "disagree": 0}, "on_each_pair's_order": {"agree": 2, "disagree": 0, "too_close_to_tell": 1}, "mean_difference": 5.97, "mean_absolute_difference_as_percent_of_the_mean_size": 16.1, "mean_absolute_difference_in_changes_between_members_as_percent_of_their_mean_size": 19.9}}}]}